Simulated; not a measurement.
{"material": "amorphous As₂₂Se₄₀.₆Te₃₇.₄", "family": "chalcogenide glasses", "design": {"Ge": 0, "As": 22, "Sb": 0, "Si": 0, "Ga": 0, "chalcogens": {"Se": 52, "Te": 48}}, "nominal_atomic_percent": {"As": 22, "Se": 40.56, "Te": 37.44}, "method": "One small cell of this glass, which a learned potential quenched from the melt. r²SCAN-D3 in the DFT code relaxed the atoms without spin, in a cell whose volume the potential had set, and HSE06 was run on the result. A gap lies between a cell's highest filled and lowest empty levels at Γ. The gap without tail states leaves about four orbitals per hundred atoms out of each band. The formation energy is from the elements' crystals, with no correction. The quench is many orders of magnitude faster than any real melt's, and the glass has no hydrogen or pores, so a deposited film may be denser or lighter. This composition may crystallise or unmix when it is really melted. In tests r²SCAN-D3 lowered the potential's resting cells by 20 to 75 meV/atom, so the potential's structures are approximate.", "check_against_measurements": "None of these values has been checked against measurements.", "atoms_in_the_cell": {"As": 18, "Se": 33, "Te": 30}, "shows_crystalline_order": false, "formation_energy_ev_per_atom": 0.033, "r2scan_gap_ev": 0.967, "r2scan_gap_without_tail_states_ev": 1.312, "hse06_gap_ev": 1.399, "hse06_gap_without_tail_states_ev": 1.759, "relaxation": {"converged": true, "steps": 46, "energy_change_ev": -3.202, "largest_force_left_ev_per_angstrom": 0.036}, "structure_from_the_learned_potential": {"cubic_cell_side_angstrom": 13.822, "positions_angstrom": {"As": [[5.248, 10.714, 10.381], [12.045, 8.335, 9.14], [8.888, 2.413, 13.088], [8.236, 10.21, 8.797], [6.475, 4.189, 8.079], [11.617, 9.791, 13.814], [12.317, 2.197, 6.692], [12.398, 3.491, 3.207], [0.297, 7.513, 12.795], [10.979, 11.981, 2.449], [5.968, 0.908, 12.321], [10.737, 12.775, 8.844], [7.268, 7.089, 10.258], [1.899, 0.909, 12.896], [7.066, 5.959, 4.743], [4.443, 10.357, 0.113], [3.862, 12.47, 1.362], [1.151, 3.753, 0.606]], "Se": [[10.286, 9.703, 2.032], [12.164, 4.281, 5.478], [0.609, 8.829, 9.1], [9.928, 11.089, 7.322], [1.741, 12.635, 0.278], [9.4, 1.285, 1.39], [8.262, 0.575, 11.649], [9.093, 7.048, 4.03], [7.715, 4.72, 10.089], [11.998, 12.168, 0.28], [2.459, 6.798, 13.616], [0.955, 3.908, 3.024], [13.012, 12.707, 8.023], [11.745, 7.267, 7.015], [6.148, 11.302, 12.565], [6.696, 12.07, 8.984], [3.172, 2.373, 0.524], [7.679, 12.684, 3.879], [11.319, 11.324, 10.694], [6.401, 1.793, 8.429], [11.487, 5.57, 2.313], [3.326, 12.166, 10.583], [11.163, 0.766, 5.123], [13.076, 11.629, 3.635], [3.609, 0.952, 5.427], [6.17, 7.166, 12.431], [0.742, 7.891, 4.323], [9.219, 10.417, 11.131], [13.64, 1.836, 13.769], [13.563, 8.724, 0.977], [6.566, 2.95, 13.481], [4.992, 5.507, 1.559], [2.705, 11.427, 3.208]], "Te": [[5.042, 7.318, 8.798], [3.203, 13.108, 8.186], [1.472, 3.805, 10.882], [0.452, 4.8, 8.521], [2.5, 2.931, 6.771], [7.791, 13.102, 1.339], [8.04, 7.921, 0.215], [4.524, 10.807, 4.881], [5.321, 2.131, 3.86], [8.542, 9.449, 4.612], [11.8, 1.782, 10.769], [12.541, 9.068, 5.374], [2.209, 7.256, 6.334], [2.791, 10.609, 7.044], [13.419, 0.326, 3.941], [0.239, 0.638, 9.584], [6.203, 9.634, 1.993], [6.591, 8.577, 6.745], [4.653, 2.01, 10.263], [8.455, 4.286, 6.323], [10.283, 6.865, 12.34], [12.073, 5.894, 10.109], [3.394, 5.762, 11.445], [7.17, 4.508, 2.471], [4.611, 7.532, 3.097], [7.672, 1.197, 4.971], [11.538, 4.803, 13.72], [10.387, 2.576, 8.492], [1.029, 9.696, 11.449], [3.578, 5.05, 5.305]]}}, "structure_relaxed_by_dft": {"cubic_cell_side_angstrom": 13.822, "positions_angstrom": {"As": [[4.702, 10.931, 9.874], [12.163, 7.883, 9.963], [8.491, 2.175, 12.433], [8.367, 10.211, 8.95], [6.984, 4.613, 7.94], [12.353, 9.487, 0.457], [12.56, 1.931, 6.746], [12.817, 3.331, 3.464], [1.007, 7.999, 12.63], [11.193, 11.062, 3.21], [5.257, 1.45, 11.749], [10.944, 12.686, 9.406], [8.53, 6.89, 10.644], [1.64, 1.152, 12.854], [6.985, 6.107, 4.745], [4.109, 10.364, 13.599], [3.715, 12.575, 0.878], [0.981, 4.068, 0.358]], "Se": [[11.42, 8.726, 2.544], [12.599, 4.167, 5.688], [0.644, 8.263, 9.299], [9.994, 11.387, 7.577], [1.562, 12.691, 13.662], [9.489, 0.726, 0.275], [7.361, 0.486, 11.117], [8.268, 8.108, 4.226], [8.238, 4.597, 10.013], [11.822, 11.785, 1.007], [3.242, 7.137, 13.0], [0.597, 4.888, 2.604], [13.073, 12.699, 8.297], [11.151, 7.3, 7.836], [5.651, 11.411, 12.064], [6.575, 11.822, 8.584], [2.981, 2.624, 0.461], [8.014, 12.671, 3.4], [11.315, 10.943, 11.045], [6.74, 2.239, 7.949], [10.682, 4.372, 2.949], [3.453, 13.014, 9.811], [11.172, 0.789, 5.123], [13.297, 11.411, 4.388], [2.764, 1.098, 4.379], [7.482, 6.543, 12.774], [13.758, 7.76, 4.816], [8.971, 10.954, 11.247], [13.452, 2.06, 0.071], [0.888, 9.078, 0.948], [6.374, 2.969, 13.268], [5.011, 5.564, 1.514], [2.477, 11.811, 2.773]], "Te": [[6.22, 8.035, 10.004], [3.282, 13.505, 7.243], [1.931, 3.76, 10.839], [0.301, 4.554, 8.755], [2.452, 2.648, 6.444], [7.537, 13.06, 0.995], [8.959, 7.981, 0.474], [4.295, 10.786, 4.356], [5.148, 2.017, 3.622], [7.104, 9.698, 5.929], [11.799, 1.856, 10.771], [12.161, 9.092, 6.344], [2.053, 7.366, 6.266], [2.589, 10.833, 6.52], [13.188, 0.054, 3.762], [0.278, 0.508, 10.037], [5.98, 9.57, 1.483], [5.58, 7.877, 7.312], [4.623, 2.696, 9.373], [8.832, 4.785, 6.082], [11.277, 6.616, 13.491], [12.23, 5.329, 10.654], [3.844, 5.778, 10.902], [7.239, 4.694, 2.572], [4.463, 7.673, 2.853], [7.068, 0.756, 4.993], [10.583, 4.069, 0.458], [10.499, 2.26, 8.312], [1.18, 10.082, 11.022], [3.448, 5.116, 5.485]]}}, "run_times": ["a learned potential's quench at 0.5 K/ps in LAMMPS, 4 melts to a run, 4 runs (399 to 401 atoms): 5,835 to 5,928 s each on 4 vCPUs (AMD EPYC).", "a learned potential's quench of 6 small cells in LAMMPS (81 atoms): 198 s on 4 vCPUs (AMD EPYC).", "r²SCAN-D3 relaxation, 6 runs (81 to 82 atoms): 223 to 468 s each on 16 vCPUs (AMD EPYC).", "r²SCAN-D3 single point, 6 runs (81 to 82 atoms): 11 to 18 s each on 16 vCPUs (AMD EPYC, Intel Xeon).", "HSE06 single point, 6 runs (81 to 82 atoms): 31 to 87 s each on 16 vCPUs (AMD EPYC, Intel Xeon)."]}